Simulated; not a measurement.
{"material": "Cmcm ScSi(010) on P6₃/mmc WS₂(0001)", "family": "metals on semiconductors and insulators", "design": {"substrate": "WS2", "film": "ScSi", "fit": 1}, "method": "One abrupt interface between two stoichiometric slabs in vacuum, at 0 K, with the film strained to the substrate. Indices are on the axes of each space group's standard setting. Each crystal was relaxed beforehand in r²SCAN+rVV10 in VASP. The learned potential PET-MAD ranked its faces and endings, and with D3 chose the arrangement, and but for magnetic metals and some other magnets set the film's thinning and inner displacements and each slab's far face, which DFT holds as they are. r²SCAN+rVV10 in our DFT code (PAW, 480 eV, dipole correction) relaxed up to 6 Å on each side of the interface, and the same atoms of each slab alone, for up to three pairs of endings. The values are those of the pair with the highest work of separation less the cost of its two cuts, which is the potential's less what the bare slabs gain in DFT. Band edges are those of the unstrained bulk crystals in HSE06, plus any spin–orbit shift from r²SCAN in VASP, lined up by the atoms' potentials in each slab's middle, and followed to the interface along any field there.", "check_against_measurements": {"summary": "The barriers were compared with published measurements on 249 pairs, whatever face was measured and with a pair's two barriers related by its measured gap, and were 0.45 eV off for electrons and 0.53 for holes (root mean square), with the largest misses on wide gaps. Their differences between two substrates under one metal beat predicting none, though for electrons only narrowly without the gaps of over 5 eV, but those between two metals on one substrate didn't: they were 0.44 eV off against 0.38, though 70% of those measured at 0.2 eV or more had the right sign. The works were compared with those of 62 pairs, mostly from liquid drops on ceramics or glass and then raised by 28% (the median by which the solid metals' calculated surface energies exceed their liquids' measured surface tensions), and were 0.76 J/m² too high on average, most of all on nitrides, SiC and diamond, and their differences were worse than predicting none (1.04 against 0.54 J/m²). The dipole is unchecked. Where two metals' barriers were calculated to differ by 0.65 eV or more, the measured difference was typically a third of that, so a ranking of metals is the calculation's, and may not hold in real contacts. The 25 electron barriers that were calculated at 0.6 eV or less, with 1.5 eV or more for holes, were 0.5 eV too low on average. About a fifth of the library was added after this comparison: most of its magnets, ordered alloys and semimetals, every crystal of over 24 atoms, and those with Pr, Nd or a noble gas. Eleven electron barriers with those metals, seven of them Cr's, were then 0.77 eV off, or 0.43 without Cr on BN, which was 2.2 eV too low. Three more were stopped unfinished.", "properties": {"electron barrier": {"bar": "missed, with an error in a change of substrate of 0.63 eV, against a bar of 0.40 and 1.31 for predicting no change", "least_change_taken_as_resolved": "0.65 eV"}, "hole barrier": {"bar": "missed, with an error in a change of substrate of 0.80 eV, against a bar of 0.40 and 1.71 for predicting no change", "least_change_taken_as_resolved": "0.8 eV"}}, "failed": {"a barrier's change between two metals on one substrate": "an error of 0.44 eV, against a bar of 0.40 and 0.38 for predicting no change", "work of separation": "an error in a change of 1.04 J/m², against a bar of 0.45 and 0.54 for predicting no change"}}, "known_limit": "Against measurements of liquid metals on crystals with a gap, this method's works of separation did worse than predicting no change. They are those of ideal, clean faces, and can be many times the measured ones, above all on diamond, SiC and nitrides.", "warnings": ["Nothing tests how far the two crystals would react in time, or whether this interface could be grown. Other faces, endings or oxygen contents can give very different values."], "substrate": {"formula": "WS2", "space_group": "P6_3/mmc", "lattice_lengths_A": [3.167, 3.167, 12.419], "face": "(0001)", "cells_in_the_ending": 1, "outer_planes_before_relaxing": "S, W at 1.6 Å", "on_the_relaxed_bare_face": "each element's outermost atom lies at a depth of 0.0 Å for S and 1.6 Å for W", "hse06_gap_eV": 1.5, "r2scan_rvv10_gap_without_spin_orbit_coupling_eV": 1.11, "spin_orbit_coupling_included": true, "bare_ionisation_energy_eV": 5.46, "bare_electron_affinity_eV": 3.95}, "film": {"formula": "ScSi", "space_group": "Cmcm", "lattice_lengths_A": [3.986, 9.885, 3.663], "face": "(010)", "cells_in_the_ending": 1, "outer_planes_before_relaxing": "Sc, Si at 0.6 Å, Si at 2.2 Å, Sc at 2.8 Å", "on_the_relaxed_bare_face": "each element's outermost atom lies at a depth of 0.0 Å for Sc and 0.5 Å for Si", "note": "The lattice lengths are the unstrained crystal's, and the bare levels the strained film's.", "bare_work_function_eV": 2.7}, "fit": "3 cells of ScSi(010) on 5 of WS₂(0001), with [101] along [1-100], in 43.4 Å² and 96 atoms; the film is strained by +4.3% and −4.9% in the plane and +0.7% along its normal", "values": {"electron_barrier_eV": 0.39, "hole_barrier_eV": 1.12, "work_of_separation_J_per_m2": 0.87, "shortest_distance_across_A": 2.71, "interface_dipole_eV": -1.64}, "standard_errors": {}, "definitions": {"electron_barrier_eV": "The substrate's conduction edge less the Fermi level.", "hole_barrier_eV": "The Fermi level less the substrate's valence edge.", "work_of_separation_J_per_m2": "The energy to part the interface into two relaxed slabs, with the film still strained.", "shortest_distance_across_A": "The shortest distance between an atom of the substrate and one of the film.", "interface_dipole_eV": "How far joining raises the film's levels against the substrate's, from where a common vacuum level puts them."}, "search": ["the learned potential PET-MAD, with D3's dispersion, relaxed 32 placings, and has a work of separation of 1.58 J/m² for this one", "WS₂ ends, before relaxing and in one cell of its face, in S, W at 1.6 Å", "ScSi ends, before relaxing and in one cell of its face, in Sc, Si at 0.6 Å, Si at 2.2 Å, Sc at 2.8 Å"], "other_endings": [], "bonding": "shortest distance across 2.71 Å (Sc–S, the film's atom first); contacts within 1.17 times their covalent radii and 0.7 Å of both atoms' shortest: Sc–S 11.5 per nm² at 2.71–2.88 Å", "structure": {"cell_A": [[0.0, 5.486, 0.0], [-7.919, -2.743, 0.0], [0.0, 0.0, 50.4]], "symbols": "S W S S W S S W S S W S S W S S W S S W S S W S S W S S W S S W S S W S S W S S W S S W S S W S S W S S W S S W S S W S Sc Si Si Sc Sc Si Si Sc Sc Si Si Sc Sc Si Si Sc Sc Si Si Sc Sc Si Si Sc Sc Si Si Sc Sc Si Si Sc Sc Si Si Sc", "substrate_atoms": 60, "positions_from_the_learned_potential_A": [[-4.75, 0.91, 6.9], [-6.34, 1.83, 8.46], [-4.75, 0.91, 10.02], [-6.33, 1.83, 13.07], [-4.75, 0.91, 14.64], [-6.33, 1.83, 16.2], [-4.75, 0.91, 19.28], [-6.33, 1.83, 20.84], [-4.75, 0.91, 22.41], [-6.34, 1.81, 25.46], [-4.74, 0.91, 27.03], [-6.34, 1.81, 28.57], [-1.58, 0.91, 6.9], [-3.17, 1.83, 8.46], [-1.58, 0.91, 10.02], [-3.17, 1.83, 13.07], [-1.58, 0.91, 14.64], [-3.17, 1.83, 16.2], [-1.58, 0.91, 19.28], [-3.17, 1.83, 20.84], [-1.58, 0.91, 22.41], [-3.17, 1.84, 25.46], [-1.59, 0.93, 27.03], [-3.18, 1.84, 28.61], [-3.17, 3.66, 6.9], [-4.75, -0.92, 8.46], [-3.17, 3.66, 10.02], [-4.75, -0.91, 13.07], [-3.17, 3.66, 14.64], [-4.75, -0.91, 16.2], [-3.17, 3.66, 19.28], [-4.75, -0.91, 20.84], [-3.17, 3.66, 22.41], [-4.75, -0.92, 25.46], [-3.17, 3.67, 27.03], [-4.79, -0.92, 28.62], [-6.33, -1.83, 6.9], [-0.0, 1.83, 8.46], [-6.33, -1.83, 10.02], [-0.0, 1.83, 13.07], [-6.33, -1.83, 14.64], [-0.0, 1.83, 16.2], [-6.33, -1.83, 19.28], [-0.0, 1.83, 20.84], [-6.33, -1.83, 22.41], [-0.01, 1.82, 25.45], [-6.34, -1.84, 27.02], [-7.89, -0.92, 28.62], [-7.92, 0.91, 6.9], [-1.58, 4.57, 8.46], [-7.92, 0.91, 10.02], [-1.58, 4.57, 13.07], [-0.0, 3.66, 14.64], [-1.58, 4.57, 16.2], [-0.0, 3.66, 19.28], [-1.58, 4.57, 20.84], [-0.0, 3.66, 22.41], [-1.59, 4.58, 25.46], [-0.02, 3.65, 27.02], [-1.58, 4.58, 28.61], [-7.66, 1.92, 43.5], [-7.66, -0.82, 42.98], [-6.34, -2.19, 41.43], [-6.34, 0.55, 40.79], [-6.34, -2.2, 38.67], [-1.06, 0.55, 38.05], [-7.66, 1.92, 36.47], [-7.66, -0.82, 35.85], [-7.66, 1.92, 33.73], [-7.66, -0.83, 33.08], [-6.34, 3.27, 31.59], [-6.32, 0.5, 30.87], [-5.02, -0.82, 43.5], [-5.02, 1.92, 42.98], [-3.7, 0.55, 41.43], [-3.7, 3.29, 40.79], [-3.7, 0.55, 38.67], [-6.34, 0.55, 38.05], [-5.02, -0.82, 36.47], [-5.02, 1.92, 35.85], [-5.02, -0.82, 33.73], [-5.02, 1.93, 33.09], [-3.7, 0.57, 31.61], [-3.69, 3.33, 30.81], [-2.38, 1.92, 43.5], [-2.38, -0.82, 42.98], [-1.06, 3.29, 41.43], [-1.06, 0.55, 40.79], [-1.06, 3.29, 38.67], [-3.7, 3.29, 38.05], [-2.38, 1.92, 36.47], [-2.38, 4.66, 35.85], [-2.38, 1.93, 33.73], [-2.38, -0.82, 33.08], [-1.05, 3.31, 31.6], [-1.1, 0.61, 30.78]], "relaxed_positions_A": [[-4.75, 0.91, 6.9], [-6.34, 1.83, 8.46], [-4.75, 0.91, 10.02], [-6.33, 1.83, 13.07], [-4.75, 0.91, 14.64], [-6.33, 1.83, 16.2], [-4.75, 0.91, 19.28], [-6.33, 1.83, 20.84], [-4.75, 0.91, 22.41], [-6.33, 1.79, 25.45], [-4.74, 0.89, 27.01], [-6.34, 1.78, 28.6], [-1.58, 0.91, 6.9], [-3.17, 1.83, 8.46], [-1.58, 0.91, 10.02], [-3.17, 1.83, 13.07], [-1.58, 0.91, 14.64], [-3.17, 1.83, 16.2], [-1.58, 0.91, 19.28], [-3.17, 1.83, 20.84], [-1.58, 0.91, 22.41], [-3.17, 1.82, 25.44], [-1.58, 0.91, 27.0], [-3.18, 1.83, 28.6], [-3.17, 3.66, 6.9], [-4.75, -0.92, 8.46], [-3.17, 3.66, 10.02], [-4.75, -0.91, 13.07], [-3.17, 3.66, 14.64], [-4.75, -0.91, 16.2], [-3.17, 3.66, 19.28], [-4.75, -0.91, 20.84], [-3.17, 3.66, 22.41], [-4.75, -0.94, 25.45], [-3.15, 3.65, 27.01], [-4.76, -0.96, 28.61], [-6.33, -1.83, 6.9], [-0.0, 1.83, 8.46], [-6.33, -1.83, 10.02], [0.0, 1.83, 13.07], [-6.33, -1.83, 14.64], [0.0, 1.83, 16.2], [-6.33, -1.83, 19.28], [0.0, 1.83, 20.84], [-6.33, -1.83, 22.41], [0.01, 1.8, 25.44], [-6.34, -1.87, 27.02], [-7.91, -0.96, 28.61], [-7.92, 0.91, 6.9], [-1.58, 4.57, 8.46], [-7.92, 0.91, 10.02], [-1.58, 4.57, 13.07], [0.0, 3.66, 14.64], [-1.58, 4.57, 16.2], [0.0, 3.66, 19.28], [-1.58, 4.57, 20.84], [0.0, 3.66, 22.41], [-1.58, 4.56, 25.43], [-0.01, 3.63, 27.01], [-1.57, 4.58, 28.6], [-7.67, 1.97, 43.64], [-7.67, -0.78, 43.12], [-6.35, -2.15, 41.57], [-6.35, 0.59, 40.93], [-6.35, -2.15, 38.81], [-1.07, 0.59, 38.19], [-7.67, 1.96, 36.61], [-7.67, -0.78, 35.99], [-7.66, 1.96, 33.84], [-7.67, -0.79, 33.22], [-6.35, 3.34, 31.68], [-6.34, 0.62, 31.05], [-5.03, -0.78, 43.64], [-5.03, 1.96, 43.12], [-3.71, 0.59, 41.57], [-3.71, 3.33, 40.93], [-3.71, 0.59, 38.81], [-6.35, 0.59, 38.19], [-5.03, -0.78, 36.61], [-5.03, 1.96, 35.99], [-5.02, -0.78, 33.84], [-5.02, 1.97, 33.23], [-3.7, 0.59, 31.68], [-3.71, 3.34, 30.98], [-2.39, 1.97, 43.64], [-2.39, -0.78, 43.12], [-1.07, 3.33, 41.57], [-1.07, 0.59, 40.93], [-1.07, 3.33, 38.81], [-3.71, 3.33, 38.19], [-2.39, 1.96, 36.61], [-2.39, 4.7, 35.99], [-2.39, 1.95, 33.84], [-2.38, -0.79, 33.22], [-1.07, 3.33, 31.69], [-1.07, 0.59, 30.96]], "largest_force_eV_per_A": 0.038}, "run_times": ["structure search with the learned potential PET-MAD and D3 (96 atoms): 109 s on 16 vCPUs (AMD EPYC).", "r²SCAN+rVV10 potentials and edges of a bulk crystal in our DFT code (6 atoms): 7 s on 16 vCPUs (AMD EPYC).", "HSE06 band edges of a bulk crystal in our DFT code (6 atoms): 10 s on 16 vCPUs (AMD EPYC).", "r²SCAN+rVV10 relaxation of a slab in our DFT code, 3 runs (36 to 96 atoms): 40 to 154 s each on 16 vCPUs (AMD EPYC, Intel Xeon).", "r²SCAN+rVV10 single point of a slab in our DFT code, 3 runs (36 to 96 atoms): 30 to 193 s each on 16 vCPUs (AMD EPYC, Intel Xeon)."]}